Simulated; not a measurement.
{"formula": "La4Ir3", "space_group": "I-43d", "property": "Bader charges", "method": {"name": "r²SCAN, with Bader's analysis of the density", "program": "our DFT code", "known_error": "In our tests on over 100 crystals, our DFT code's and VASP's mean charges of an element differed by 0.01 e in the median, and by about 0.3 e at most, in perchlorates, where our DFT code's match a calculation with all the electrons."}, "notes": ["A Bader charge is not an oxidation state: in a salt it's usually smaller, and in an alloy it also counts how the atoms share the space.", "Our own script averages the atoms' charges, and gives any maximum of the density on a bond between two like atoms of a non-metal or metalloid to those atoms.", "Electrons between the atoms, as in an electride, count as an atom's unless the density has a maximum there.", "The values leave out spin–orbit coupling."], "structure": {"cell": {"a": 8.986}, "sites": [["La", "16c", 0.0573, 0.0573, 0.0573], ["Ir", "12a", 0.375, 0, 0.25]], "relaxed_in": "r²SCAN", "starting_structure": "a guess, made by putting other elements into another crystal's structure, and relaxing or resizing it with learned potentials"}, "values": {"mean_charges_e": {"La": 1.35, "Ir": -1.8}, "mean_basin_volumes_Å3": {"La": 22.1, "Ir": 31.0}}, "ground_state": {"method": "r²SCAN", "program": "our DFT code", "energy_above_hull_meV_per_atom": 0, "magnetic_order": "none"}, "run_times": {"this_property": ["Our DFT code, r²SCAN single point with Bader charges (14 atoms, 7×7×7 k-mesh): 41 s on 4 vCPUs (AMD EPYC)."]}}